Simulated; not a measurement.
{"reaction": "Mo((CH3)3CN)2Cl2 + BH3 → MoH(BH2NC(CH3)3)((CH3)3CN)Cl2", "what": "Addition in the gas: the B–H bond of BH3 adds across Mo=(CH3)3CN, with H going to Mo.", "abbreviations": {"(CH3)3CN": "tert-butylimido, bound by N"}, "about": "One reaction of two uncharged molecules in the gas. The first is a precursor for atomic layer or chemical vapour deposition, a fragment of one or the product of its earlier exchanges, and the other a co-reactant, etchant, by-product or radical that it may meet. Such reactions run where doses overlap, and are only analogues of those on a surface. The reaction was listed by rule, so the same pair may react faster in another way, and its molecules may never have been made. Each is taken as a monomer, though some, such as BH3 and many of Al's, dimerise. Formulas show which atoms are joined, and no multiple bonds.", "method": {"program": "PySCF 2.15.1, in Gaussian basis sets with density fitting. Elements beyond Kr have scalar-relativistic core potentials, and lighter ones no relativity.", "search": "The learned potential OrbMol-v2 searched each molecule's shapes, conformers and spins. It sought the path from random guesses with the bonds half made, and by drawing the free molecules together, and followed each saddle down on both sides. Isomers of one complex are taken to interconvert freely.", "structures": "The lowest few forms of each molecule and the lowest path's saddles were relaxed in ωB97X-D3(BJ), in def2-TZVP with def2-SVP on C and H. So were that path's intermediates, and the reactants' complex and the deepest one where the potential binds them by over 34 kJ/mol, in one whole spin. That functional also gave the harmonic vibrations (by finite differences), the dipoles, the Mayer bond orders and the Hirshfeld charges, whose free atoms are spherical, spin-restricted Hartree–Fock ones.", "energies": "Single points on those structures in def2-TZVPD, with no counterpoise correction. ωB97M-V is the main method, and each molecule has the spin that is lowest in it. Open shells are unrestricted, and so is a singlet saddle, pair's complex or molecule with a partly filled d shell, where ωB97X-D3(BJ) finds that lower. Those states were tested for stability only in that functional, from which the others start. The d⁰ molecules of Cr, Ru and Os were tested too, unless a doubt says otherwise, but are taken as open shells only where all four functionals prefer that by 8 kJ/mol or more, since exact exchange favours it. Other singlet molecules are restricted and untested. r²SCAN has no exact exchange, and usually puts barriers too low. Spin–orbit coupling is left out, but for the levels of free O, OH and halogen atoms, which are from separate first-order PBE0 runs in our DFT code.", "thermal_terms": "Ideal gases at 1 bar, of rigid rotors with unscaled harmonic vibrations, each in one conformer. The entropy of modes under about 100 cm⁻¹ is damped by Grimme's formula. All the methods share these terms.", "rates": "Transition-state theory from the free reactants over each saddle, with Eckart's tunnelling. That is in series with their meeting, as hard spheres 5 Å across, and with the products' parting, by detailed balance with such a meeting (or for a single product, with its falling apart at kT/h). They're forward rates, in the limit of high pressure, with any complex in a steady state. An error of 10 kJ/mol changes one eightfold at 300 °C. The shared entropies' error can be tenfold too, and isn't in the spread."}, "known_errors": ["Against measurements on small molecules, ωB97M-V missed three of our five marks. Its reaction enthalpies are off by 7 kJ/mol on average (8%) in 27 cases with no transition metal, which passed, and by 20 (24%) in 14 with one, which missed. Its 16 rates of abstraction are off threefold on average, which passed. Its 12 other rates are off twentyfold, and their changes between like cases by 106%, which missed. The worst are its only two of transition metals: Ti(NMe2)4 with NH3 is ten million times too slow, for no known reason, and Fe(CO)4 with H2, which changes spin, 20,000 times too fast. Its 20 activation energies are off by 7 kJ/mol (42%), which missed. In that order CCSD(T), which lacks that Ti case, is off by 6%, 16%, elevenfold, eightfold and 21%. Four more cases have no calculated rate. Nearly all the rates are of silanes and germanes, and none is of Mo, W, Ru, Rh or Ir, nor of an exchange between centres, a silylation, an addition to an oxo or a transfer of O.", "In 47 random cases with a rate, most of them small, a separate search from other random starts gave one over ten times higher in 1 (2%), by 300,000 times, and over ten times lower in 2.", "DFT refines only the potential's lowest saddle for a stage, unless that fails. "], "molecules": {"Mo((CH3)3CN)2Cl2": {"spin": "singlet", "charges_e": ["Mo +0.70"], "dipole_D": 4.98, "symmetry_number": 2}, "BH3": {"spin": "singlet", "reacting_bonds": ["B–H 1.20 Å, order 0.98"], "charges_e": ["B +0.18"], "dipole_D": 0.0, "symmetry_number": 6}, "MoH(BH2NC(CH3)3)((CH3)3CN)Cl2": {"spin": "singlet", "reacting_bonds": ["Mo–H 1.69 Å, order 0.93", "B–N 1.38 Å, order 1.23"], "charges_e": ["Mo +0.68", "B +0.12"], "dipole_D": 4.75, "symmetry_number": 1}}, "the_parted_bond_in_the_product": "B–H 3.27 Å, order 0.00", "reaction_enthalpy_at_298_K_kJ_mol": {"ωB97M-V": -100.8, "PW6B95-D3(BJ)": -97.5, "PBE0-D3(BJ)": -99.9, "r²SCAN-D4": -93.2, "range": "7.6 kJ/mol, 8% of their mean size", "signs": "agree"}, "of_which_zero_point_kJ_mol": 14.2, "reaction_entropy_at_298_K_J_mol_K": -157.0, "ωB97M-V_reaction_free_energy_at_1_bar_kJ_mol": {"100 °C": -42.2, "200 °C": -26.6, "300 °C": -11.1, "400 °C": 4.3}, "paths": [{"whole_spin": "singlet", "tries": 124, "path": "The lowest found. A lower one may exist.", "stages": [{"no_barrier": "On the potential the free reactants can fall together into an intermediate with both the old and the new bonds with no barrier. ωB97X-D3(BJ) single points at 18 places on that approach, from +4 to -142 kJ/mol over those molecules in their lowest spins, show none over 4 kJ/mol, though one between two of them wouldn't show, and that functional and basis tend to bind more than ωB97M-V does."}, {"imaginary_mode_cm-1": "280i", "enthalpy_over_the_free_reactants_at_298_K_kJ_mol": {"ωB97M-V": -93.0, "PW6B95-D3(BJ)": -94.2, "PBE0-D3(BJ)": -98.0, "r²SCAN-D4": -92.7, "range": "5.3 kJ/mol, 6% of their mean size", "signs": "agree"}, "of_which_zero_point_kJ_mol": 12.7, "entropy_at_298_K_J_mol_K": -171.5, "parting": ["B–H 1.97 Å, order 0.18"], "forming": ["Mo–H 1.71 Å, order 0.75", "B–N 1.43 Å, order 1.09"], "other_bonds_between_the_two": ["Mo–B 2.34 Å, order 0.36", "Mo–H 2.27 Å, order 0.14"], "charge_on_the_first_reactants_atoms_e": 0.04, "structure_Å": "Mo 0.00 0.00 0.00; C -0.04 3.56 1.91; H -0.36 4.61 2.01; H 1.06 3.54 1.92; H -0.41 3.00 2.78; C -0.59 2.98 0.60; C -0.04 3.72 -0.62; H 1.06 3.69 -0.63; H -0.41 3.25 -1.55; H -0.36 4.77 -0.60; C -2.12 2.96 0.60; H -2.50 2.38 1.46; H -2.51 3.99 0.67; H -2.50 2.50 -0.32; N -0.15 1.59 0.49; C 2.00 0.36 2.90; H 2.74 0.76 3.62; H 1.50 -0.51 3.36; H 1.24 1.13 2.72; C 2.69 -0.05 1.60; C 3.33 1.16 0.91; H 2.57 1.92 0.69; H 3.82 0.87 -0.03; H 4.09 1.61 1.57; C 3.74 -1.13 1.88; H 4.49 -0.75 2.59; H 4.26 -1.43 0.96; H 3.27 -2.02 2.32; N 1.67 -0.64 0.71; Cl -1.34 -0.02 -1.95; Cl -1.66 -1.26 1.03; B 1.91 -1.23 -0.57; H 2.97 -1.36 -1.11; H 0.92 -1.79 -1.04; H 1.00 0.32 -1.35"}], "lowest_complexes_found": [{"what": "an intermediate with both the old and the new bonds", "enthalpy_over_the_free_reactants_at_298_K_kJ_mol": {"ωB97M-V": -123.9, "PW6B95-D3(BJ)": -132.3, "PBE0-D3(BJ)": -137.5, "r²SCAN-D4": -134.2, "range": "13.6 kJ/mol, 10% of their mean size", "signs": "agree"}, "entropy_at_298_K_J_mol_K": -168.0, "parting": ["B–H 1.26 Å, order 0.70"], "forming": ["Mo–H 2.10 Å, order 0.26", "B–N 1.58 Å, order 0.65"], "other_bonds_between_the_two": ["Mo–B 2.50 Å, order 0.16"], "charge_on_the_first_reactants_atoms_e": 0.31}, {"what": "the reactants' complex", "enthalpy_over_the_free_reactants_at_298_K_kJ_mol": {"ωB97M-V": -72.3, "PW6B95-D3(BJ)": -78.8, "PBE0-D3(BJ)": -85.7, "r²SCAN-D4": -77.9, "range": "13.4 kJ/mol, 17% of their mean size", "signs": "agree"}, "entropy_at_298_K_J_mol_K": -141.7, "parting": ["B–H 1.29 Å, order 0.58"], "forming": ["Mo–H 1.85 Å, order 0.29", "B–N 3.41 Å, order 0.00"], "other_bonds_between_the_two": ["Mo–B 2.61 Å, order 0.17", "Cl–B 1.91 Å, order 0.78"], "charge_on_the_first_reactants_atoms_e": 0.22}]}], "rates": {"°C": [100, 200, 300, 400], "log10_rate_constant_cm3_per_molecule_and_s": {"ωB97M-V": [-9.2, -9.2, -9.1, -9.1], "PW6B95-D3(BJ)": [-9.2, -9.2, -9.1, -9.1], "PBE0-D3(BJ)": [-9.2, -9.2, -9.1, -9.1], "r²SCAN-D4": [-9.2, -9.2, -9.1, -9.1], "range": [0.0, 0.0, 0.0, 0.0]}, "ωB97M-V_log10_chance_per_collision": [0.0, 0.0, 0.0, 0.0], "ωB97M-V_limited_at_300_°C_by": "the reactants' meeting, so this is only a ceiling, and the need to line up can make the real rate far lower", "ωB97M-V_tunnelling_factor_at_the_highest_saddle": [1.0, 1.0, 1.0, 1.0]}, "doubts": ["A single product has to lose its energy in collisions, so at a reactor's low pressure the rate can be far lower, or the product may fall apart in another way.", "Some of these results are doubtful; see the notes after them."], "notes_on_the_results": {"doubts": ["In ωB97X-D3(BJ) MoH(BH2NC(CH3)3)((CH3)3CN)Cl2 has a singlet form at least 32 kJ/mol lower, in which a new B–H bond has formed, so it may not last.", "Its highest saddle lies below the free reactants in electronic energy, where transition-state theory overstates the rate."]}, "run_times": ["search over shapes, conformers and spins, with the learned potential OrbMol-v2, 2 runs (31 to 35 atoms): 95 to 239 s each on 16 vCPUs (AMD EPYC, Intel Xeon).", "ωB97X-D3(BJ) relaxations and vibrations, and single points in four functionals, in PySCF (31 atoms): 3,933 s on 16 vCPUs (AMD EPYC).", "search over shapes, conformers and spins, with the learned potential OrbMol-v2 (4 atoms): 12 s on 4 vCPUs (AMD EPYC).", "ωB97X-D3(BJ) relaxations and vibrations, and single points in four functionals, in PySCF (4 atoms): 14 s on 4 vCPUs (AMD EPYC).", "ωB97X-D3(BJ) relaxations and vibrations, and single points in four functionals, in PySCF (35 atoms): 5,575 s on 32 vCPUs (AMD EPYC).", "search for a reaction's path, with the learned potential OrbMol-v2 (35 atoms): 2,819 s on 16 vCPUs (AMD EPYC).", "ωB97X-D3(BJ) single points along a path, in PySCF (35 atoms): 2,080 s on 32 vCPUs (AMD EPYC).", "ωB97X-D3(BJ) saddle search and vibrations, and single points in four functionals, in PySCF (35 atoms): 3,036 s on 32 vCPUs (AMD EPYC).", "ωB97X-D3(BJ) relaxation of a complex, its vibrations, and single points in four functionals, in PySCF, 2 runs (35 atoms): 6,265 to 8,802 s each on 32 vCPUs (AMD EPYC)."]}